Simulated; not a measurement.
{"formula": "Ac3Tc2O10", "space_group": "C2/m", "property": "band gap", "method": {"name": "HSE06, without phonons or spin–orbit coupling", "program": "dft", "known_error": "We have no test on such magnets, and in our tests on 44 magnetic insulators of 3d metals HSE06 missed the measured gap by 0.7 eV on average."}, "notes": ["Whether the gap is direct is judged in the zone of the magnetic cell, which is twice as large as the crystal's primitive cell and folds its bands.", "Spin–orbit coupling, which is left out, may change this gap.", "An atomic sphere holds only a third to three quarters of a 4d or 5d ion's spin.", "The remaining notes are on the crystal's structure and ground state.", "r²SCAN can choose the wrong magnetic order, or give one to a crystal that really has none."], "caution": "Some of these results are doubtful; see the notes after them.", "values": {"band_gap_eV": 1.0, "gap_type": "indirect", "least_direct_gap_eV": 1.06, "band_gap_with_spin_orbit_eV": null, "sizes_of_the_largest_moments_within_atomic_spheres_μB": {"Tc": 0.23}}, "structure": {"cell": {"a": 8.054, "b": 8.027, "c": 7.269, "beta": 115.65}, "sites": [["Ac", "2a", 0, 0, 0], ["Ac", "4h", 0, 0.258, 0.5], ["Tc", "4i", 0.3638, 0, 0.8282], ["O", "4i", 0.1001, 0, 0.7229], ["O", "4i", 0.318, 0, 0.5282], ["O", "4i", 0.3592, 0, 0.0937], ["O", "8j", 0.1298, 0.2721, 0.2086]], "relaxed_in": "r²SCAN", "starting_structure": "a guess, made by putting other elements into another crystal's structure, and relaxing or resizing it with learned potentials"}, "ground_state": {"method": "r²SCAN", "program": "dft", "energy_above_hull_meV_per_atom": 0, "band_gap_eV": 0.42, "band_gap_with_spin_orbit_eV": 0.42, "magnetic_order": "antiferromagnetic"}, "notes_on_the_results": {"notes": ["HSE06 can hold up moments and open a false gap in a compound of a 4d or 5d metal that is really a metal, as many ruthenates and molybdates are.", "HSE06 with spin–orbit coupling isn't set up here for magnets. The change that the coupling makes in r²SCAN would leave a gap of 1.00 eV, but what it does to this partly filled shell there needn't hold in HSE06."]}, "run_times": {"this_property": ["HSE06 single point with band energies (30 atoms, 12 k-points, bands at 2 k-points, spin-polarised): 1.7 min on 32 vCPUs (Intel Xeon)."]}}